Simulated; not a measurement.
{"material": "amorphous Si₅₇Al₄₃ oxynitride with 33% N", "family": "silicate, aluminate and oxynitride glasses", "design": {"Al": 43, "Mg": 0, "Sr": 0, "La": 0, "Y": 0, "Sc": 0, "Ta": 0, "Ti": 0, "nitrogen": 33}, "nominal_atomic_percent": {"Si": 22.51, "Al": 16.98, "O": 40.54, "N": 19.97}, "method": "One small cell of this glass, which a learned potential quenched from the melt. r²SCAN in the DFT code relaxed the atoms without spin, in a cell whose volume the potential had set, and HSE06 was run on the result. A gap lies between a cell's highest filled and lowest empty levels at Γ, so tail and defect states count. The formation energy is from the elements' crystals and O₂ and N₂ molecules, with no correction. The quench is many orders of magnitude faster than any real melt's, and the glass has no hydrogen or pores, so a deposited film may be denser or lighter. This composition may crystallise, unmix or lose nitrogen when it is really melted.", "check_against_measurements": "None of these values has been checked against measurements.", "atoms_in_the_cell": {"Al": 13, "N": 17, "O": 32, "Si": 19}, "shows_crystalline_order": false, "formation_energy_ev_per_atom": -2.265, "r2scan_gap_ev": 3.55, "hse06_gap_ev": 4.455, "relaxation": {"converged": true, "steps": 6, "energy_change_ev": -0.106, "largest_force_left_ev_per_angstrom": 0.017}, "structure_from_the_learned_potential": {"cubic_cell_side_angstrom": 9.959, "positions_angstrom": {"Al": [[2.757, 9.784, 0.769], [5.17, 8.146, 9.919], [6.966, 3.332, 0.837], [2.852, 2.834, 6.923], [4.996, 7.806, 2.611], [3.993, 5.91, 4.786], [4.936, 8.182, 6.904], [1.02, 5.694, 7.219], [6.08, 3.255, 8.266], [0.544, 8.155, 5.413], [5.97, 5.746, 0.799], [4.003, 2.993, 9.917], [3.923, 1.869, 4.071]], "N": [[6.819, 4.066, 6.796], [1.183, 9.834, 1.749], [0.946, 6.391, 5.52], [7.006, 4.709, 9.492], [7.43, 2.89, 4.342], [1.617, 9.324, 4.458], [6.445, 7.498, 1.168], [6.366, 8.991, 6.104], [6.816, 1.551, 7.406], [5.561, 5.062, 4.467], [9.944, 8.065, 0.039], [2.27, 1.918, 3.215], [4.761, 6.235, 6.682], [3.334, 8.904, 6.491], [2.654, 5.063, 3.826], [4.061, 3.819, 8.278], [9.381, 6.228, 8.062]], "O": [[9.702, 1.33, 3.628], [6.765, 8.143, 3.527], [8.211, 8.961, 8.107], [7.357, 6.567, 5.679], [4.182, 8.836, 1.306], [6.544, 4.484, 2.094], [4.005, 7.639, 4.163], [4.352, 6.151, 1.999], [4.237, 0.143, 4.043], [5.662, 2.526, 9.947], [8.887, 8.588, 5.022], [0.106, 3.983, 4.103], [3.114, 1.621, 0.63], [2.693, 9.221, 9.092], [0.74, 8.677, 7.31], [1.641, 4.111, 6.348], [1.648, 6.324, 1.589], [3.118, 3.982, 1.325], [0.87, 2.924, 0.949], [8.323, 9.509, 1.632], [9.333, 3.494, 8.838], [9.056, 7.154, 2.393], [8.326, 2.41, 1.133], [9.733, 0.843, 9.63], [5.602, 9.019, 8.464], [2.137, 1.298, 7.481], [9.378, 5.396, 0.594], [4.746, 6.413, 9.39], [9.085, 2.349, 6.016], [5.061, 2.688, 3.037], [3.914, 2.555, 5.636], [2.422, 6.005, 8.199]], "Si": [[1.174, 0.576, 3.327], [8.676, 5.021, 9.114], [2.215, 2.557, 1.71], [7.384, 8.106, 5.13], [9.548, 2.412, 0.107], [6.138, 3.76, 3.576], [1.274, 4.894, 4.818], [6.896, 9.791, 7.511], [0.114, 6.73, 1.152], [9.485, 7.947, 8.349], [2.88, 5.444, 2.201], [2.246, 9.629, 7.593], [3.264, 9.073, 4.797], [3.963, 5.584, 8.131], [9.752, 9.605, 0.808], [9.141, 2.647, 4.389], [7.45, 2.611, 6.16], [7.729, 8.079, 2.124], [6.25, 5.404, 5.971]]}}, "structure_relaxed_by_dft": {"cubic_cell_side_angstrom": 9.959, "positions_angstrom": {"Al": [[2.748, 9.779, 0.775], [5.172, 8.15, 9.916], [6.945, 3.313, 0.829], [2.837, 2.808, 6.89], [5.001, 7.819, 2.627], [3.994, 5.895, 4.802], [4.932, 8.168, 6.895], [1.024, 5.717, 7.206], [6.06, 3.24, 8.243], [0.542, 8.158, 5.392], [6.01, 5.748, 0.796], [3.973, 3.001, 9.908], [3.946, 1.852, 4.077]], "N": [[6.834, 4.075, 6.811], [1.177, 9.853, 1.756], [0.958, 6.399, 5.51], [7.023, 4.686, 9.499], [7.431, 2.914, 4.371], [1.623, 9.337, 4.47], [6.45, 7.504, 1.168], [6.358, 8.983, 6.095], [6.808, 1.557, 7.408], [5.552, 5.038, 4.486], [9.937, 8.079, 0.032], [2.286, 1.906, 3.231], [4.766, 6.221, 6.68], [3.331, 8.893, 6.499], [2.654, 5.057, 3.83], [4.051, 3.818, 8.26], [9.375, 6.234, 8.046]], "O": [[9.695, 1.32, 3.654], [6.78, 8.144, 3.52], [8.197, 8.955, 8.095], [7.37, 6.559, 5.667], [4.191, 8.842, 1.308], [6.527, 4.473, 2.083], [4.013, 7.629, 4.178], [4.347, 6.155, 1.993], [4.244, 0.12, 4.039], [5.631, 2.52, 9.942], [8.879, 8.613, 5.041], [0.117, 3.967, 4.115], [3.078, 1.631, 0.613], [2.688, 9.211, 9.102], [0.741, 8.664, 7.311], [1.653, 4.125, 6.344], [1.647, 6.337, 1.601], [3.093, 3.976, 1.323], [0.843, 2.918, 0.981], [8.321, 9.528, 1.618], [9.372, 3.519, 8.831], [9.076, 7.183, 2.39], [8.315, 2.402, 1.096], [9.742, 0.858, 9.618], [5.595, 9.025, 8.457], [2.133, 1.276, 7.475], [9.371, 5.416, 0.598], [4.767, 6.409, 9.38], [9.093, 2.352, 6.034], [5.068, 2.676, 3.038], [3.929, 2.527, 5.64], [2.422, 6.026, 8.205]], "Si": [[1.17, 0.585, 3.345], [8.689, 5.03, 9.109], [2.193, 2.546, 1.724], [7.39, 8.097, 5.136], [9.549, 2.424, 0.085], [6.137, 3.753, 3.575], [1.271, 4.891, 4.821], [6.884, 9.797, 7.5], [0.121, 6.743, 1.146], [9.478, 7.95, 8.341], [2.876, 5.444, 2.213], [2.239, 9.616, 7.602], [3.264, 9.069, 4.808], [3.957, 5.578, 8.13], [9.759, 9.624, 0.799], [9.142, 2.645, 4.409], [7.466, 2.629, 6.174], [7.742, 8.097, 2.121], [6.269, 5.399, 5.969]]}}, "run_times": ["a learned potential's quench at 7 K/ps in LAMMPS, 4 melts to a run, 4 runs (400 atoms): 4,611 to 5,415 s each on 4 vCPUs (AMD EPYC).", "a learned potential's quench of 6 small cells in LAMMPS (81 atoms): 359 s on 4 vCPUs (AMD EPYC).", "r²SCAN relaxation, 6 runs (81 atoms): 28 to 59 s each on 16 vCPUs (AMD EPYC, Intel Xeon).", "r²SCAN single point, 6 runs (81 atoms): 6 to 12 s each on 16 vCPUs (AMD EPYC, Intel Xeon).", "HSE06 single point, 6 runs (81 atoms): 13 to 23 s each on 16 vCPUs (AMD EPYC, Intel Xeon)."]}